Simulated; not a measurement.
{"reaction": "Ru(CH3)Cp(CO) + N2O → RuO(CH3)Cp(CO) + N2", "what": "Oxidation in the gas: N2O gives its O to the metal.", "abbreviations": {"Cp": "cyclopentadienyl, C5H5"}, "about": "One reaction of two uncharged molecules in the gas. The first is a precursor for atomic layer or chemical vapour deposition, a fragment of one or the product of its earlier exchanges, and the other a co-reactant, etchant, by-product or radical that it may meet. Such reactions run where doses overlap, and are only analogues of those on a surface. The reaction was listed by rule, so the same pair may react faster in another way, and its molecules may never have been made. Each is taken as a monomer, though some, such as BH3 and many of Al's, dimerise. Formulas show which atoms are joined, and no multiple bonds.", "method": {"program": "PySCF 2.15.1, in Gaussian basis sets with density fitting. Elements beyond Kr have scalar-relativistic core potentials, and lighter ones no relativity.", "search": "The learned potential OrbMol-v2 searched each molecule's shapes, conformers and spins. It sought the path from random guesses with the bonds half made, and by drawing the free molecules together, and followed each saddle down on both sides. Isomers of one complex are taken to interconvert freely.", "structures": "The lowest few forms of each molecule and the lowest path's saddles were relaxed in ωB97X-D3(BJ), in def2-TZVP with def2-SVP on C and H. So were that path's intermediates, and the reactants' complex and the deepest one where the potential binds them by over 34 kJ/mol, in one whole spin. That functional also gave the harmonic vibrations (by finite differences), the dipoles, the Mayer bond orders and the Hirshfeld charges, whose free atoms are spherical, spin-restricted Hartree–Fock ones.", "energies": "Single points on those structures in def2-TZVPD, with no counterpoise correction. ωB97M-V is the main method, and each molecule has the spin that is lowest in it. Open shells are unrestricted, and so is a singlet saddle, pair's complex or molecule with a partly filled d shell, where ωB97X-D3(BJ) finds that lower. Those states were tested for stability only in that functional, from which the others start. The d⁰ molecules of Cr, Ru and Os were tested too, unless a doubt says otherwise, but are taken as open shells only where all four functionals prefer that by 8 kJ/mol or more, since exact exchange favours it. Other singlet molecules are restricted and untested. r²SCAN has no exact exchange, and usually puts barriers too low. Spin–orbit coupling is left out, but for the levels of free O, OH and halogen atoms, which are from separate first-order PBE0 runs in our DFT code.", "thermal_terms": "Ideal gases at 1 bar, of rigid rotors with unscaled harmonic vibrations, each in one conformer. The entropy of modes under about 100 cm⁻¹ is damped by Grimme's formula. All the methods share these terms.", "rates": "Transition-state theory from the free reactants over each saddle, with Eckart's tunnelling. That is in series with their meeting, as hard spheres 5 Å across, and with the products' parting, by detailed balance with such a meeting (or for a single product, with its falling apart at kT/h). They're forward rates, in the limit of high pressure, with any complex in a steady state. An error of 10 kJ/mol changes one eightfold at 300 °C. The shared entropies' error can be tenfold too, and isn't in the spread."}, "known_errors": ["Against measurements on small molecules, ωB97M-V missed three of our five marks. Its reaction enthalpies are off by 7 kJ/mol on average (8%) in 27 cases with no transition metal, which passed, and by 20 (24%) in 14 with one, which missed. Its 16 rates of abstraction are off threefold on average, which passed. Its 12 other rates are off twentyfold, and their changes between like cases by 106%, which missed. The worst are its only two of transition metals: Ti(NMe2)4 with NH3 is ten million times too slow, for no known reason, and Fe(CO)4 with H2, which changes spin, 20,000 times too fast. Its 20 activation energies are off by 7 kJ/mol (42%), which missed. In that order CCSD(T), which lacks that Ti case, is off by 6%, 16%, elevenfold, eightfold and 21%. Four more cases have no calculated rate. Nearly all the rates are of silanes and germanes, and none is of Mo, W, Ru, Rh or Ir, nor of an exchange between centres, a silylation, an addition to an oxo or a transfer of O.", "In 47 random cases with a rate, most of them small, a separate search from other random starts gave one over ten times higher in 1 (2%), by 300,000 times, and over ten times lower in 2.", "DFT refines only the potential's lowest saddle for a stage, unless that fails. "], "molecules": {"Ru(CH3)Cp(CO)": {"spin": "singlet", "charges_e": ["Ru +0.32"], "dipole_D": 2.62, "symmetry_number": 1}, "N2O": {"spin": "singlet", "reacting_bonds": ["N–O 1.18 Å, order 1.74"], "charges_e": ["N +0.22"], "dipole_D": 0.16, "symmetry_number": 1}, "RuO(CH3)Cp(CO)": {"spin": "triplet", "other_spins_over_it_kJ_mol": {"singlet, as one determinant that mixes spins (⟨S²⟩ is 0.44 in ωB97M-V), so the pure spin's gap can be twice this": {"ωB97M-V": 11.0, "PW6B95-D3(BJ)": 10.9, "PBE0-D3(BJ)": 11.0, "r²SCAN-D4": 8.8}}, "reacting_bonds": ["Ru–O 1.78 Å, order 1.48"], "charges_e": ["Ru +0.46"], "dipole_D": 3.59, "symmetry_number": 1}, "N2": {"spin": "singlet", "dipole_D": 0.0, "symmetry_number": 2}}, "reaction_enthalpy_at_298_K_kJ_mol": {"ωB97M-V": -151.0, "PW6B95-D3(BJ)": -137.1, "PBE0-D3(BJ)": -126.5, "r²SCAN-D4": -151.8, "range": "25.3 kJ/mol, 18% of their mean size", "signs": "agree"}, "of_which_zero_point_kJ_mol": -4.4, "reaction_entropy_at_298_K_J_mol_K": 3.8, "ωB97M-V_reaction_free_energy_at_1_bar_kJ_mol": {"100 °C": -152.5, "200 °C": -153.2, "300 °C": -154.0, "400 °C": -154.8}, "paths": [{"whole_spin": "singlet", "tries": 624, "path": "The lowest found. A lower one may exist.", "stages": [{"saddle_between": "the reactants' complex and the products' complex, by descents in DFT", "imaginary_mode_cm-1": "1029i", "enthalpy_over_the_free_reactants_at_298_K_kJ_mol": {"ωB97M-V": 59.6, "PW6B95-D3(BJ)": 52.4, "PBE0-D3(BJ)": 46.9, "r²SCAN-D4": 17.6, "range": "42.0 kJ/mol, 95% of their mean size", "signs": "agree"}, "of_which_zero_point_kJ_mol": -2.1, "entropy_at_298_K_J_mol_K": -152.6, "parting": ["N–O 1.30 Å, order 1.09"], "forming": ["Ru–O 2.02 Å, order 0.54"], "other_bonds_between_the_two": ["Ru–N 3.55 Å, order 0.12", "Ru–N 2.90 Å, order 0.13"], "charge_on_the_first_reactants_atoms_e": 0.18, "spin_on_them": -0.47, "structure_Å": "Ru 0.00 0.00 0.00; C 2.01 -0.57 -0.09; H 2.21 -1.61 0.20; H 2.36 -0.43 -1.13; H 2.60 0.09 0.56; C -1.86 0.02 1.24; H -2.81 -0.39 0.89; C -1.43 1.36 1.12; H -1.98 2.17 0.64; C -0.13 1.47 1.72; H 0.47 2.38 1.79; C 0.23 0.19 2.21; H 1.17 -0.06 2.71; C -0.81 -0.73 1.89; H -0.84 -1.78 2.17; C -0.32 -1.53 -1.01; O -0.53 -2.54 -1.51; N 0.64 0.03 -3.50; N 0.72 0.83 -2.69; O 0.14 1.24 -1.59"}], "lowest_complexes_found": [{"what": "the reactants' complex", "enthalpy_over_the_free_reactants_at_298_K_kJ_mol": {"ωB97M-V": -29.4, "PW6B95-D3(BJ)": -20.7, "PBE0-D3(BJ)": -19.6, "r²SCAN-D4": -21.6, "range": "9.8 kJ/mol, 43% of their mean size", "signs": "agree"}, "entropy_at_298_K_J_mol_K": -146.4, "parting": ["N–O 1.19 Å, order 1.45"], "forming": ["Ru–O 2.32 Å, order 0.19"], "charge_on_the_first_reactants_atoms_e": -0.13}]}, {"whole_spin": "triplet", "tries": 916, "path": "The lowest found. A lower one may exist.", "stages": [{"saddle_between": "the reactants' complex and an intermediate with both the old and the new bonds, by descents on the potential, whose saddle is like this one", "imaginary_mode_cm-1": "329i", "enthalpy_over_the_free_reactants_at_298_K_kJ_mol": {"ωB97M-V": 125.9, "PW6B95-D3(BJ)": 129.6, "PBE0-D3(BJ)": 124.6, "r²SCAN-D4": 104.2, "range": "25.4 kJ/mol, 21% of their mean size", "signs": "agree"}, "of_which_zero_point_kJ_mol": 2.1, "entropy_at_298_K_J_mol_K": -154.3, "parting": ["N–O 1.28 Å, order 1.23"], "forming": ["Ru–O 2.41 Å, order 0.33"], "other_bonds_between_the_two": ["Ru–N 2.39 Å, order 0.39"], "charge_on_the_first_reactants_atoms_e": 0.4, "spin_on_them": 1.02, "structure_Å": "Ru 0.00 0.00 0.00; C 0.98 1.52 -1.10; H 1.10 2.45 -0.52; H 0.44 1.75 -2.03; H 1.96 1.12 -1.37; C 1.78 0.12 1.34; H 2.66 0.69 1.05; C 0.60 0.67 1.96; H 0.47 1.70 2.29; C -0.32 -0.42 2.18; H -1.29 -0.35 2.66; C 0.27 -1.59 1.64; H -0.21 -2.57 1.58; C 1.56 -1.25 1.11; H 2.24 -1.94 0.61; C -1.44 1.14 -0.31; O -2.30 1.87 -0.46; N -1.29 -1.63 -1.18; N -0.39 -1.77 -1.93; O 0.72 -1.13 -2.00"}, {"no_saddle_in_DFT": "The potential has one between an intermediate with both the old and the new bonds and the products' complex. DFT converged no saddle from it.", "electronic_energy_of_the_potentials_saddle_over_the_free_reactants_kJ_mol": {"ωB97M-V": 48.0, "PW6B95-D3(BJ)": 61.4, "PBE0-D3(BJ)": 61.1, "r²SCAN-D4": 39.6, "range": "21.8 kJ/mol, 42% of their mean size", "signs": "agree"}}]}], "rates": {"whole_spin": "singlet", "°C": [100, 200, 300, 400], "log10_rate_constant_cm3_per_molecule_and_s": {"ωB97M-V": [-22.5, -20.7, -19.5, -18.6], "PW6B95-D3(BJ)": [-21.5, -19.9, -18.8, -18.1], "PBE0-D3(BJ)": [-20.7, -19.3, -18.3, -17.6], "r²SCAN-D4": [-16.6, -16.1, -15.7, -15.4], "range": [5.9, 4.6, 3.8, 3.2]}, "ωB97M-V_log10_chance_per_collision": [-13.0, -11.3, -10.1, -9.3], "ωB97M-V_limited_at_300_°C_by": "a saddle", "ωB97M-V_tunnelling_factor_at_the_highest_saddle": [2.1, 1.6, 1.3, 1.2]}, "doubts": ["N2O's saddles are easily missed. In 49 such reactions of carbonyls, half as many tries again raised three rates (6%) by two to six powers of ten, so a far faster path may exist.", "Some of these results are doubtful; see the notes after them."], "notes_on_the_results": {"doubts": ["The singlet saddle mixes spins (⟨S²⟩ is 0.46 in ωB97M-V, for 0), so one determinant describes it poorly, and nothing was projected out.", "A stage of the triplet path has no saddle in DFT, and its rate takes that stage to be no bottleneck.", "The rate is the singlet path's, which the products in their lowest spins can reach only by a change of spin. That crossing wasn't calculated, and can make it far slower, unless they can first form in that spin at little cost."]}, "run_times": ["search over shapes, conformers and spins, with the learned potential OrbMol-v2, 4 runs (2 to 18 atoms): 12 to 274 s each on 4 vCPUs (AMD EPYC, Intel Xeon).", "ωB97X-D3(BJ) relaxations and vibrations, and single points in four functionals, in PySCF, 2 runs (17 to 18 atoms): 2,009 to 6,769 s each on 8 vCPUs (AMD EPYC).", "ωB97X-D3(BJ) relaxations and vibrations, and single points in four functionals, in PySCF, 2 runs (2 to 3 atoms): 9 to 39 s each on 4 vCPUs (AMD EPYC).", "search for a reaction's path, with the learned potential OrbMol-v2, 6 runs (20 atoms): 1,282 to 2,944 s each on 16 vCPUs (AMD EPYC).", "ωB97X-D3(BJ) saddle search and vibrations, and single points in four functionals, in PySCF, 3 runs (20 atoms): 2,384 to 20,272 s each on 16 vCPUs (AMD EPYC).", "ωB97X-D3(BJ) relaxation of a complex, its vibrations, and single points in four functionals, in PySCF (20 atoms): 1,605 s on 16 vCPUs (AMD EPYC)."]}